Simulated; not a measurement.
{"formula": "RaPb2As2", "space_group": "R-3m", "property": "band gap", "method": {"name": "HSE06, without phonons or spin–orbit coupling, but for the values that name the coupling", "program": "dft", "known_error": "In our tests on 27 semiconductors to which it gave under 1 eV, HSE06 missed the measured gap by 0.2 eV on average."}, "notes": ["The change that spin–orbit coupling makes to the gap is from HSE06 made self-consistent with it.", "The gap with the coupling is the one to compare with measurement.", "In our tests on 16 gaps under 4 eV, HSE06 with the coupling was 0.2 eV narrower than measured on average, and it can be 1 eV narrower in an ionic crystal.", "The remaining notes are on the crystal's structure and ground state.", "Nearly all the compounds of Ra from which the hull is built are copies of like elements' compounds, so a missing competing phase is likelier than usual.", "The ground state's two gaps alone don't show whether spin–orbit coupling has inverted the bands."], "caution": "Some of these results are doubtful; see the notes after them.", "values": {"band_gap_eV": 0.19, "gap_type": "direct", "valence_top_at": "Γ", "conduction_bottom_at": "Γ", "least_direct_gap_eV": 0.19, "band_gap_with_spin_orbit_eV": 0.06, "least_direct_gap_with_spin_orbit_eV": 0.06}, "structure": {"cell": {"a": 4.408, "c": 29.117}, "sites": [["Ra", "3a", 0, 0, 0], ["Pb", "6c", 0, 0, 0.2111], ["As", "6c", 0, 0, 0.4083]], "relaxed_in": "r²SCAN+rVV10", "starting_structure": "a guess, made by putting other elements into another crystal's structure, with its cell estimated from like compounds, by learned potentials and a fit to DFT's volumes"}, "ground_state": {"method": "r²SCAN+rVV10", "program": "dft", "energy_above_hull_meV_per_atom": 0, "band_gap_eV": 0.07, "band_gap_with_spin_orbit_eV": 0.1, "magnetic_order": "none"}, "notes_on_the_results": {"notes": ["In so narrow a gap the coupling may have inverted the bands, which this calculation doesn't check."]}, "run_times": {"this_property": ["HSE06 single point with band energies, 3 runs (5 atoms, 100 k-points): from 14 s (bands at 3 k-points) to 16 s (bands at 4 k-points) on 16 vCPUs (AMD EPYC), summing to 45 s.", "HSE06+SOC single point with band energies, 3 runs (5 atoms, 100 k-points): from 43 min (bands at 3 k-points) to 49 min (bands at 1 k-point) on 32 vCPUs (Intel Xeon), summing to 2.3 h.", "Together these used 75 vCPU-hours."]}}